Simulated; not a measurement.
{"series": "Adsorption of AcOH on fluorinated crystalline oxides, beyond DFT", "what_changes": "the oxide", "about": "These values are gathered from the members' own records, and the series may have further members that aren't given here. A pair of members is compared in the methods that have both. The methods disagree on it if two put it in opposite orders, each by more than any stated margin, and it's otherwise too close to tell if one is within that margin. Signs are counted likewise. A percentage is null where the mean size is within the margin. Agreement between methods doesn't show that they're right.", "quantities": [{"quantity": "adsorption energy, in eV", "methods_and_checks": ["Plane-wave PAW DFT, with one adsorbate in a periodic slab's cell. A learned potential proposed the poses, r²SCAN+rVV10 relaxed the best, and the other functionals took its lowest structure, which they relaxed again on metals and left as it was elsewhere, so another form may be lower in them. Each value is for the lowest structure found in which the adsorbate stays whole, counted from the clean slab and the free adsorbate, and is negative for binding. A member that reacted in every start, or in effect in its lowest structure, is missing. Reactions weren't searched for and no barrier was calculated, so a member with no remark on a lower product may be only metastable too. Members can also differ in their cell, as each one's coverage shows, and unlike surfaces in their slab's thickness and in how fully they're ended. The methods beyond DFT are single points on r²SCAN+rVV10's structures. The RPA takes the whole slab and PBEsol's orbitals, and rSE adds renormalised single excitations. A CCSD(T)-corrected value is RPA+rSE's on the slab, or failing that r²SCAN+rVV10's, plus CCSD(T)'s difference from it on a capped cluster."], "members": [{"member": "fluorinated α-Al₂O₃(0001), with 15.3 bridging F per nm²", "note": "0.7 per nm²; no bond to the surface; in r²SCAN+rVV10 its class is unchecked against measurements; in RPA+rSE its class is unchecked against measurements", "RPA+rSE": -0.26, "RPA": -0.2, "r²SCAN+rVV10": -0.32, "rev-vdW-DF2": -0.25, "RPBE-D3": -0.26, "HSE06-D3": -0.31, "ωB97M-V": -0.31}, {"member": "α-cristobalite SiO₂(101) with 4.9 F per nm²", "note": "0.6 per nm²; hydrogen-bonded; in r²SCAN+rVV10 its class is unchecked against measurements; in CCSD(T) its class is unchecked against measurements", "CCSD(T)-corrected": -0.47, "RPA+rSE": -0.5, "RPA": -0.41, "r²SCAN+rVV10": -0.55, "rev-vdW-DF2": -0.44, "RPBE-D3": -0.4, "HSE06-D3": -0.5, "ωB97M-V": -0.55}, {"member": "fluorinated monoclinic HfO₂(-111), with 18.3 F per nm²", "note": "0.8 per nm²; O bonded to the surface's Hf at 2.16 Å, hydrogen-bonded, with 1 Hf–F bond of the slab opened; counted from a metastable form of the clean slab; in r²SCAN+rVV10 its class is unchecked against measurements; in RPA+rSE its class is unchecked against measurements", "RPA+rSE": -1.42, "RPA": -1.36, "r²SCAN+rVV10": -1.51, "rev-vdW-DF2": -1.26, "RPBE-D3": -0.94, "HSE06-D3": -1.5, "ωB97M-V": -1.51}], "agreement": {"margin": 0.05, "all methods": {"on_each_member's_sign": {"agree": 3, "disagree": 0}, "on_each_pair's_order": {"agree": 3, "disagree": 0}}, "RPA against RPA+rSE": {"on_each_member's_sign": {"agree": 3, "disagree": 0}, "on_each_pair's_order": {"agree": 3, "disagree": 0}, "mean_difference": 0.07, "mean_absolute_difference_as_percent_of_the_mean_size": 9.6, "mean_absolute_difference_in_changes_between_members_as_percent_of_their_mean_size": 2.6}, "r²SCAN+rVV10 against RPA+rSE": {"on_each_member's_sign": {"agree": 3, "disagree": 0}, "on_each_pair's_order": {"agree": 3, "disagree": 0}, "mean_difference": -0.0667, "mean_absolute_difference_as_percent_of_the_mean_size": 9.2, "mean_absolute_difference_in_changes_between_members_as_percent_of_their_mean_size": 3.4}, "rev-vdW-DF2 against RPA+rSE": {"on_each_member's_sign": {"agree": 3, "disagree": 0}, "on_each_pair's_order": {"agree": 3, "disagree": 0}, "mean_difference": 0.0767, "mean_absolute_difference_as_percent_of_the_mean_size": 10.6, "mean_absolute_difference_in_changes_between_members_as_percent_of_their_mean_size": 12.9}, "RPBE-D3 against RPA+rSE": {"on_each_member's_sign": {"agree": 3, "disagree": 0}, "on_each_pair's_order": {"agree": 3, "disagree": 0}, "mean_difference": 0.193, "mean_absolute_difference_as_percent_of_the_mean_size": 26.6, "mean_absolute_difference_in_changes_between_members_as_percent_of_their_mean_size": 41.4}, "HSE06-D3 against RPA+rSE": {"on_each_member's_sign": {"agree": 3, "disagree": 0}, "on_each_pair's_order": {"agree": 3, "disagree": 0}, "mean_difference": -0.0433, "mean_absolute_difference_as_percent_of_the_mean_size": 6.0, "mean_absolute_difference_in_changes_between_members_as_percent_of_their_mean_size": 6.9}, "ωB97M-V against RPA+rSE": {"on_each_member's_sign": {"agree": 3, "disagree": 0}, "on_each_pair's_order": {"agree": 3, "disagree": 0}, "mean_difference": -0.0633, "mean_absolute_difference_as_percent_of_the_mean_size": 8.7, "mean_absolute_difference_in_changes_between_members_as_percent_of_their_mean_size": 3.4}}}]}